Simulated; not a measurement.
{"series": "Adsorption of the hydrides of Si, P, S and Cl on bare wurtzite ZnO(10-10)", "what_changes": "the element", "about": "These values are gathered from the members' own records, and the series may have further members that aren't given here. A pair of members is compared in the methods that have both. The methods disagree on it if two put it in opposite orders, each by more than any stated margin, and it's otherwise too close to tell if one is within that margin. Signs are counted likewise. A percentage is null where the mean size is within the margin. Agreement between methods doesn't show that they're right.", "quantities": [{"quantity": "adsorption energy, in eV", "methods_and_checks": ["Plane-wave PAW DFT, with one adsorbate in a periodic slab's cell. A learned potential proposed the poses, r²SCAN+rVV10 relaxed the best, and the other functionals took its lowest structure, which they relaxed again on metals and left as it was elsewhere, so another form may be lower in them. Each value is for the lowest structure found in which the adsorbate stays whole, counted from the clean slab and the free adsorbate, and is negative for binding. A member that reacted in every start, or in effect in its lowest structure, is missing. Reactions weren't searched for and no barrier was calculated, so a member with no remark on a lower product may be only metastable too. Members can also differ in their cell, as each one's coverage shows, and unlike surfaces in their slab's thickness and in how fully they're ended."], "members": [{"member": "SiH4", "note": "0.7 per nm²; H partly bonded to the surface's Zn at 1.88 Å; the search also met a lower product of a reaction, at -1.67 eV in r²SCAN+rVV10; its class is unchecked against measurements", "r²SCAN+rVV10": -0.53, "rev-vdW-DF2": -0.44, "RPBE-D3": -0.53, "HSE06-D3": -0.56, "ωB97M-V": -0.5}, {"member": "PH3", "note": "0.7 per nm²; P bonded to the surface's Zn at 2.38 Å; its class is unchecked against measurements", "r²SCAN+rVV10": -1.05, "rev-vdW-DF2": -0.94, "RPBE-D3": -0.99, "HSE06-D3": -1.05, "ωB97M-V": -0.96}], "agreement": {"margin": 0.05, "all methods": {"on_each_member's_sign": {"agree": 2, "disagree": 0}, "on_each_pair's_order": {"agree": 1, "disagree": 0}}, "rev-vdW-DF2 against r²SCAN+rVV10": {"on_each_member's_sign": {"agree": 2, "disagree": 0}, "on_each_pair's_order": {"agree": 1, "disagree": 0}, "mean_difference": 0.1, "mean_absolute_difference_as_percent_of_the_mean_size": 12.7, "mean_absolute_difference_in_changes_between_members_as_percent_of_their_mean_size": 3.8}, "RPBE-D3 against r²SCAN+rVV10": {"on_each_member's_sign": {"agree": 2, "disagree": 0}, "on_each_pair's_order": {"agree": 1, "disagree": 0}, "mean_difference": 0.03, "mean_absolute_difference_as_percent_of_the_mean_size": 3.8, "mean_absolute_difference_in_changes_between_members_as_percent_of_their_mean_size": 11.5}, "HSE06-D3 against r²SCAN+rVV10": {"on_each_member's_sign": {"agree": 2, "disagree": 0}, "on_each_pair's_order": {"agree": 1, "disagree": 0}, "mean_difference": -0.015, "mean_absolute_difference_as_percent_of_the_mean_size": 1.9, "mean_absolute_difference_in_changes_between_members_as_percent_of_their_mean_size": 5.8}, "ωB97M-V against r²SCAN+rVV10": {"on_each_member's_sign": {"agree": 2, "disagree": 0}, "on_each_pair's_order": {"agree": 1, "disagree": 0}, "mean_difference": 0.06, "mean_absolute_difference_as_percent_of_the_mean_size": 7.6, "mean_absolute_difference_in_changes_between_members_as_percent_of_their_mean_size": 11.5}}}]}